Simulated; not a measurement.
{"formula": "Rh2NiSn", "space_group": "I4/mmm", "property": "plasma frequency and Fermi velocity", "method": {"name": "r²SCAN", "program": "The DFT code and BoltzTraP2 26.3.1", "known_error": "In our tests on 28 metals, its plasma frequencies missed the measured ones by 13% in the median and were mostly too high, most of all in the magnets Fe and FeSn, at 1.7 and 2.6 times the measured."}, "notes": ["BoltzTraP2 interpolated the bands from 301 irreducible k-points. The sums over the Fermi surface are at 300 K, without spin–orbit coupling. The plasma frequency is Drude's, unscreened. All electrons are taken to have one mean free path λ, which isn't calculated. Correlations that make electrons heavier are left out.", "These are the figures of the magnetic order that is given, and can change much with that order.", "The remaining notes are on the crystal's structure and ground state.", "r²SCAN can give a metal moments that are too large, or that the real one lacks, and can choose the wrong order."], "structure": {"cell": {"a": 4.082, "c": 6.947}, "sites": [["Rh", "4d", 0, 0.5, 0.25], ["Ni", "2a", 0, 0, 0], ["Sn", "2b", 0, 0, 0.5]], "relaxed_in": "r²SCAN", "starting_structure": "a guess, made by putting other elements into another crystal's structure, and relaxing or resizing it with learned potentials"}, "values": {"plasma_frequency_eV": 5.03, "rms_fermi_velocity_1e5_m_per_s": 4.81, "resistivity_times_mean_free_path_1e-16_ohm_m2": 12.4, "lowest_plasma_frequency_eV": 4.39, "highest_plasma_frequency_eV": 6.12, "resistivity_times_mean_free_path_along_best_axis_1e-16_ohm_m2": 9.32, "resistivity_times_mean_free_path_along_worst_axis_1e-16_ohm_m2": 14.9, "spin_polarisation_of_current_percent": 65}, "ground_state": {"method": "r²SCAN", "program": "dft", "energy_above_hull_meV_per_atom": 0, "magnetic_order": "ferromagnetic"}, "notes_on_the_results": {"notes": ["The plasma frequency is 4.39 eV in the ab plane and 6.12 along c, with a root mean square of 5.03.", "The resistivity times λ is 14.9 × 10⁻¹⁶ Ω m² in the ab plane and 9.32 along c, with a harmonic mean of 12.4.", "The mean plasma frequency is 4.57 eV for the majority spin and 2.11 eV for the minority spin, which add in squares. In these sums the two spins have 0.16 and 0.44 states per eV and atom, with root-mean-square velocities of 8.46 and 2.35 × 10⁵ m/s. With one relaxation time, the current's spin polarisation is 65%, in favour of the majority spin."]}, "run_times": {"this_property": ["r²SCAN single point with band energies, 3 runs (4 atoms, 3,888 k-points, spin-polarised): from 15 s (bands at 163 k-points) to 15 s (bands at 320 k-points) on 16 vCPUs (AMD EPYC), summing to 45 s.", "BoltzTraP2, band interpolation and Boltzmann transport, 2 runs (4 atoms, 11 bands): 20 s (301 irreducible k-points) and 23 s (163 irreducible k-points) on 4 vCPUs (Intel Xeon).", "Together these used 15 vCPU-minutes."]}}